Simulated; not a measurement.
{"material": "P2₁/c Ba₂TiO₄(10-1) on Fm-3m CsF(110)", "family": "junctions of semiconductors and insulators", "design": {"substrate": "CsF", "film": "Ba2TiO4", "fit": 1}, "method": "One abrupt interface between two stoichiometric slabs in vacuum, at 0 K, with the film strained to the substrate. Indices are on the axes of each space group's standard setting. Each crystal was relaxed beforehand in r²SCAN+rVV10 in VASP. The learned potential PET-MAD ranked its faces and endings, and with D3 chose the arrangement, and but for magnetic metals and some other magnets set the film's thinning and inner displacements and each slab's far face, which DFT holds as they are. r²SCAN+rVV10 in our DFT code (PAW, 480 eV, dipole correction) relaxed up to 6 Å on each side of the interface, and the same atoms of each slab alone, for up to three pairs of endings. The values are those of the pair with the highest work of separation less the cost of its two cuts, which is the potential's less what the bare slabs gain in DFT. Band edges are those of the unstrained bulk crystals in HSE06, plus any spin–orbit shift from r²SCAN in VASP, lined up by the atoms' potentials in each slab's middle, and followed to the interface along any field there.", "check_against_measurements": {"summary": "The valence offsets were compared with published measurements on 103 pairs, whatever face was measured, and the conduction offsets on 40, many of them derived from measured gaps. They were 0.91 and 0.93 eV off (root mean square). Half of the valence offsets were within 0.38 eV, but 19 missed by over 1 eV, and the worst by 3.9 eV. Sorted afterwards, those with a face that is said to be made neutral by a partly filled plane, or with a warning of a field, did no better than predicting no change, and those with a gap of over 6 eV were about 1.2 eV off. The work and the dipole are unchecked. About a fifth of the library was added after this comparison: most of its magnets, ordered alloys and semimetals, every crystal of over 24 atoms, and those with Pr, Nd or a noble gas.", "properties": {"valence offset": {"bar": "missed, with a mean error in a change of 0.92 eV, against a bar of 0.35 and 1.76 for predicting no change", "least_change_taken_as_resolved": "0.95 eV"}, "conduction offset": {"bar": "missed, with a mean error in a change of 0.70 eV, against a bar of 0.35 and 1.42 for predicting no change", "least_change_taken_as_resolved": "0.95 eV"}}}, "known_limit": "Our DFT code often warns that a k-mesh, which is shifted off Γ, lacks the crystal's symmetry. For 107 bulk crystals with that warning, the HSE06 gaps were within 0.1 eV of VASP's. Its effect on the slabs is untested.", "warnings": ["Only those faces of Ba₂TiO₄ that have small cells were tried, so it may have one of lower energy.", "Nothing tests how far the two crystals would react in time, or whether this interface could be grown. Other faces, endings or oxygen contents can give very different values."], "caution": "Some of these results are doubtful; see the notes after them.", "substrate": {"formula": "CsF", "space_group": "Fm-3m", "lattice_lengths_A": [5.951, 5.951, 5.951], "face": "(110)", "cells_in_the_ending": 1, "outer_planes_before_relaxing": "CsF, CsF at 2.1 Å", "on_the_relaxed_bare_face": "each element's outermost atom lies at a depth of 0.0 Å for Cs and 0.2 Å for F", "hse06_gap_eV": 7.35, "r2scan_rvv10_gap_without_spin_orbit_coupling_eV": 6.09, "spin_orbit_coupling_included": true, "bare_ionisation_energy_eV": 6.72, "bare_electron_affinity_eV": -0.63}, "film": {"formula": "Ba2TiO4", "space_group": "P2_1/c", "lattice_lengths_A": [6.095, 7.654, 11.82], "face": "(10-1)", "cells_in_the_ending": 1, "outer_planes_before_relaxing": "O₂, O₂ at 1.2 Å, Ba₄Ti₂ at 1.5 Å, O₂ at 1.8 Å (the cut goes through a plane of O₄, and leaves it partly filled, with O₂)", "on_the_relaxed_bare_face": "each element's outermost atom lies at a depth of 0.0 Å for O, 0.6 Å for Ba and 1.3 Å for Ti", "note": "The lattice lengths are the unstrained crystal's, and the bare levels the strained film's.", "hse06_gap_eV": 5.76, "r2scan_rvv10_gap_without_spin_orbit_coupling_eV": 4.77, "spin_orbit_coupling_included": true, "bare_ionisation_energy_eV": 6.11, "bare_electron_affinity_eV": 0.35}, "fit": "1 cell of Ba₂TiO₄(10-1) on 3 of CsF(110), with [010] along [1-1-2], in 75.1 Å² and 138 atoms; the film is strained by −1.8% and −4.8% in the plane and +3.2% along its normal", "values": {"valence_offset_eV": 2.39, "conduction_offset_eV": 0.81, "work_of_separation_J_per_m2": 0.85, "shortest_distance_across_A": 2.67, "interface_dipole_eV": 1.78, "alignment": "staggered (type II), with the lower conduction edge in CsF and the higher valence edge in Ba₂TiO₄"}, "standard_errors": {}, "definitions": {"valence_offset_eV": "The film's valence edge less the substrate's.", "conduction_offset_eV": "The film's conduction edge less the substrate's.", "work_of_separation_J_per_m2": "The energy to part the interface into two relaxed slabs, with the film still strained.", "shortest_distance_across_A": "The shortest distance between an atom of the substrate and one of the film.", "interface_dipole_eV": "How far joining raises the film's levels against the substrate's, from where a common vacuum level puts them."}, "search": ["the learned potential PET-MAD, with D3's dispersion, relaxed 32 placings, and has a work of separation of 0.90 J/m² for this one", "CsF ends, before relaxing and in one cell of its face, in CsF, CsF at 2.1 Å", "Ba₂TiO₄ ends, before relaxing and in one cell of its face, in O₂, O₂ at 1.2 Å, Ba₄Ti₂ at 1.5 Å, O₂ at 1.8 Å (the cut goes through a plane of O₄, and leaves it partly filled, with O₂)"], "other_endings": [], "bonding": "shortest distance across 2.67 Å (Ba–F, the film's atom first); contacts within 1.17 times their covalent radii and 0.7 Å of both atoms' shortest: Ba–F 6.7 per nm² at 2.67–2.94 Å, O–Cs 9.3 per nm² at 2.78–3.53 Å, Ti–Cs 2.7 per nm² at 3.48–3.74 Å", "structure": {"cell_A": [[4.208, 5.951, 0.0], [-8.416, 5.951, 0.0], [0.0, 0.0, 50.4]], "symbols": "Cs F Cs F Cs F Cs F Cs F Cs F Cs F Cs F Cs F Cs F Cs F Cs F Cs F Cs F Cs F Cs F Cs F Cs F Cs F Cs F Cs F Cs F Cs F Cs F Cs F Cs F Cs F O O O O Ba Ba Ti Ti Ba Ba O O O O O O O O Ba Ba Ti Ti Ba Ba O O O O O O O O Ba Ba Ti Ti Ba Ba O O O O O O O O Ba Ba Ti Ti Ba Ba O O O O O O O O Ba Ba Ti Ti Ba Ba O O O O O O O O Ba Ba Ti Ti Ba Ba O O O O", "substrate_atoms": 54, "positions_from_the_learned_potential_A": [[-4.21, 5.95, 6.7], [-4.2, 2.97, 6.9], [-2.09, 8.93, 8.81], [-2.11, 5.96, 8.66], [-4.22, 5.95, 10.91], [-4.2, 8.93, 10.96], [-2.1, 8.93, 13.04], [-2.1, 5.95, 13.04], [-4.21, 5.95, 15.15], [-4.21, 8.93, 15.15], [-2.1, 8.93, 17.25], [-6.31, 5.95, 17.25], [-4.17, 5.92, 19.28], [-4.35, 8.95, 19.45], [-2.17, 8.85, 21.4], [-2.13, 5.88, 21.47], [-4.25, 5.95, 23.49], [-4.13, 8.77, 23.74], [-0.0, 0.0, 6.7], [-4.2, 8.92, 6.9], [-6.3, 8.93, 8.81], [-6.32, 5.96, 8.66], [4.19, 5.95, 10.91], [0.0, 2.97, 10.96], [2.1, 2.98, 13.04], [-6.31, 5.95, 13.04], [0.0, 0.0, 15.15], [0.0, 2.98, 15.15], [2.1, 2.98, 17.25], [2.1, 5.95, 17.25], [-0.01, 0.03, 19.32], [-0.07, 2.96, 19.66], [-6.29, 8.88, 21.64], [-6.17, 5.97, 21.3], [-3.99, 11.62, 23.33], [-2.21, 4.09, 25.06], [-0.0, 5.95, 6.7], [0.01, 2.97, 6.9], [-2.09, 2.98, 8.81], [2.1, 5.96, 8.66], [-0.01, 5.95, 10.91], [-4.2, 2.97, 10.96], [-2.1, 2.98, 13.04], [2.1, 5.95, 13.04], [0.0, 5.95, 15.15], [0.0, 8.93, 15.15], [-2.1, 2.98, 17.25], [-2.1, 5.95, 17.25], [0.01, 5.89, 19.34], [0.05, 8.88, 19.47], [-2.26, 2.96, 21.69], [2.09, 5.93, 21.48], [-0.0, 5.98, 23.48], [-0.44, 8.88, 23.62], [-3.62, 8.34, 43.7], [-4.29, 4.39, 43.45], [-1.75, 2.94, 42.79], [-7.37, 5.26, 42.85], [3.25, 6.61, 42.28], [-5.27, 6.57, 42.57], [-2.87, 4.28, 42.37], [-3.79, 9.57, 42.41], [-1.21, 8.02, 43.2], [0.36, 4.22, 41.88], [-1.85, 5.79, 42.25], [-5.52, 9.76, 41.91], [-2.89, 8.79, 41.02], [-3.55, 4.08, 40.69], [1.45, 6.28, 40.59], [0.42, 2.01, 40.55], [-5.44, 6.67, 39.8], [-0.62, 4.73, 39.46], [-2.76, 6.43, 39.49], [-1.94, 2.66, 39.15], [-7.14, 7.01, 39.24], [0.54, 6.01, 39.05], [-5.25, 9.53, 39.18], [-1.45, 9.91, 39.05], [-3.75, 11.43, 38.92], [-0.35, 7.51, 38.6], [1.73, 5.64, 37.74], [1.38, 1.95, 37.64], [-3.27, 8.31, 37.56], [-3.62, 4.6, 37.47], [-1.6, 2.76, 36.52], [-6.56, 4.79, 36.29], [-0.44, 0.34, 36.2], [-5.06, 6.69, 36.08], [-2.51, 4.26, 36.07], [-3.21, 9.22, 35.98], [-0.06, 7.62, 35.99], [0.83, 3.9, 35.87], [-1.34, 5.56, 35.77], [-4.94, 9.52, 35.54], [-2.48, 8.31, 34.6], [-3.37, 3.88, 34.5], [1.76, 6.16, 34.42], [0.89, 1.73, 34.33], [-5.07, 6.46, 33.38], [-0.26, 4.49, 33.15], [-2.43, 6.15, 33.05], [-1.54, 2.43, 32.93], [-6.8, 6.78, 32.94], [0.91, 5.79, 32.85], [-4.95, 9.31, 32.84], [-1.16, 9.7, 32.72], [-3.46, 11.21, 32.63], [0.01, 7.28, 32.39], [2.02, 5.43, 31.46], [-6.75, 7.69, 31.36], [-2.98, 8.1, 31.28], [-3.33, 4.4, 31.18], [-1.24, 2.57, 30.32], [-6.25, 4.58, 30.07], [-0.13, 0.13, 29.96], [-4.79, 6.48, 29.67], [-2.15, 4.05, 29.85], [-2.87, 9.01, 29.67], [0.27, 7.46, 29.73], [1.2, 3.66, 29.57], [-1.0, 5.36, 29.49], [-4.58, 9.32, 29.14], [-2.02, 8.1, 28.35], [-3.03, 3.75, 28.28], [2.11, 6.22, 28.25], [-7.11, 7.17, 28.06], [-4.63, 6.34, 26.76], [0.47, 4.15, 27.03], [-2.06, 5.86, 27.04], [-0.87, 2.19, 26.41], [-6.46, 6.4, 26.54], [1.31, 5.7, 26.72], [-4.82, 9.21, 26.24], [-4.75, 3.43, 26.23], [-2.76, 10.67, 26.12], [0.11, 6.97, 26.25], [2.54, 5.58, 25.42], [-6.92, 7.51, 25.21]], "relaxed_positions_A": [[-4.21, 5.95, 6.7], [-4.2, 2.97, 6.9], [-2.09, 8.93, 8.81], [-2.11, 5.96, 8.66], [-4.22, 5.95, 10.91], [-4.2, 8.93, 10.96], [-2.1, 8.93, 13.04], [-2.1, 5.95, 13.04], [-4.21, 5.95, 15.15], [-4.21, 8.93, 15.15], [-2.1, 8.93, 17.25], [-6.31, 5.95, 17.25], [-4.17, 5.92, 19.3], [-4.33, 8.94, 19.4], [-2.18, 8.85, 21.42], [-2.13, 5.87, 21.43], [-4.25, 5.94, 23.5], [-4.13, 8.77, 23.68], [-0.0, 0.0, 6.7], [-4.2, 8.92, 6.9], [-6.3, 8.93, 8.81], [-6.32, 5.96, 8.66], [4.19, 5.95, 10.91], [0.0, 2.97, 10.96], [2.1, 2.98, 13.04], [-6.31, 5.95, 13.04], [0.0, 0.0, 15.15], [0.0, 2.98, 15.15], [2.1, 2.98, 17.25], [2.1, 5.95, 17.25], [-0.02, 0.03, 19.35], [-0.05, 2.96, 19.57], [-6.29, 8.88, 21.67], [-6.17, 5.97, 21.28], [-3.99, 11.63, 23.32], [-2.17, 4.11, 24.99], [-0.0, 5.95, 6.7], [0.01, 2.97, 6.9], [-2.09, 2.98, 8.81], [2.1, 5.96, 8.66], [-0.01, 5.95, 10.91], [-4.2, 2.97, 10.96], [-2.1, 2.98, 13.04], [2.1, 5.95, 13.04], [0.0, 5.95, 15.15], [0.0, 8.93, 15.15], [-2.1, 2.98, 17.25], [-2.1, 5.95, 17.25], [0.01, 5.89, 19.36], [0.05, 8.88, 19.41], [-2.27, 2.96, 21.72], [2.09, 5.94, 21.43], [-0.01, 5.95, 23.46], [-0.4, 8.88, 23.58], [-3.62, 8.35, 43.65], [-4.29, 4.4, 43.4], [-1.75, 2.95, 42.74], [-7.37, 5.27, 42.8], [3.25, 6.62, 42.23], [-5.27, 6.58, 42.52], [-2.87, 4.29, 42.32], [-3.79, 9.58, 42.36], [-1.21, 8.03, 43.15], [0.36, 4.23, 41.83], [-1.85, 5.8, 42.2], [-5.52, 9.77, 41.86], [-2.89, 8.8, 40.97], [-3.55, 4.09, 40.64], [1.45, 6.29, 40.54], [0.42, 2.02, 40.5], [-5.44, 6.68, 39.75], [-0.62, 4.73, 39.41], [-2.76, 6.44, 39.44], [-1.94, 2.67, 39.1], [-7.14, 7.02, 39.19], [0.54, 6.02, 39.0], [-5.25, 9.54, 39.13], [-1.45, 9.92, 39.0], [-3.75, 11.44, 38.87], [-0.35, 7.52, 38.55], [1.73, 5.64, 37.69], [1.38, 1.96, 37.59], [-3.27, 8.31, 37.51], [-3.62, 4.61, 37.42], [-1.6, 2.77, 36.47], [-6.56, 4.8, 36.24], [-0.44, 0.35, 36.15], [-5.06, 6.7, 36.03], [-2.51, 4.27, 36.02], [-3.21, 9.23, 35.93], [-0.06, 7.63, 35.94], [0.83, 3.9, 35.82], [-1.34, 5.57, 35.72], [-4.94, 9.53, 35.49], [-2.48, 8.32, 34.55], [-3.37, 3.89, 34.45], [1.76, 6.17, 34.37], [0.89, 1.74, 34.28], [-5.07, 6.47, 33.33], [-0.26, 4.49, 33.1], [-2.43, 6.16, 33.0], [-1.54, 2.44, 32.88], [-6.8, 6.78, 32.89], [0.91, 5.8, 32.8], [-4.95, 9.31, 32.79], [-1.16, 9.71, 32.67], [-3.46, 11.22, 32.58], [0.01, 7.29, 32.34], [2.02, 5.44, 31.41], [-6.75, 7.7, 31.31], [-2.98, 8.11, 31.23], [-3.33, 4.41, 31.14], [-1.23, 2.57, 30.26], [-6.25, 4.57, 30.01], [-0.13, 0.13, 29.93], [-4.81, 6.5, 29.65], [-2.16, 4.05, 29.8], [-2.88, 9.01, 29.62], [0.27, 7.46, 29.7], [1.2, 3.68, 29.54], [-1.02, 5.36, 29.44], [-4.59, 9.34, 29.09], [-2.02, 8.11, 28.28], [-3.01, 3.73, 28.21], [2.09, 6.24, 28.21], [-7.13, 7.17, 28.01], [-4.63, 6.37, 26.7], [0.51, 4.16, 26.99], [-2.07, 5.87, 27.0], [-0.88, 2.21, 26.44], [-6.46, 6.41, 26.48], [1.31, 5.72, 26.67], [-4.82, 9.23, 26.24], [-4.75, 3.43, 26.23], [-2.74, 10.68, 26.03], [0.08, 6.96, 26.19], [2.56, 5.61, 25.38], [-6.92, 7.54, 25.16]], "largest_force_eV_per_A": 0.018}, "notes_on_the_results": {"warnings": ["In the slab of Ba₂TiO₄, the elements' potentials have shifted from the bulk's by amounts that differ by 0.30 eV, and their mean places its edges.", "Ba₂TiO₄'s bare levels, and so the dipole, are those of its partly filled plane, and may be far from a real surface's. So may the line-up, where the crystals hardly bond.", "The joined cell has rearranged, moving an atom of F in CsF by 2.8 Å, and another search could end elsewhere."]}, "run_times": ["structure search with the learned potential PET-MAD and D3 (138 atoms): 496 s on 16 vCPUs (AMD EPYC).", "r²SCAN+rVV10 potentials and edges of a bulk crystal in our DFT code, 2 runs (2 to 28 atoms): 6 to 15 s each on 16 vCPUs (AMD EPYC).", "HSE06 band edges of a bulk crystal in our DFT code (2 atoms): 6 s on 16 vCPUs (AMD EPYC).", "HSE06 band edges of a bulk crystal in our DFT code (28 atoms): 9 s on 60 vCPUs (AMD EPYC).", "r²SCAN+rVV10 relaxation of a slab in our DFT code, 3 runs (54 to 138 atoms): 57 to 320 s each on 16 vCPUs (AMD EPYC, Intel Xeon).", "r²SCAN+rVV10 single point of a slab in our DFT code, 3 runs (54 to 138 atoms): 28 to 165 s each on 16 vCPUs (AMD EPYC, Intel Xeon)."]}